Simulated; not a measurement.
{"formula": "Ti3CTe3", "space_group": "P2_1/m", "property": "orbital make-up of the electronic states", "method": {"name": "r²SCAN, with Löwdin's projections of the states", "program": "our DFT code", "known_error": "In our tests on 61 crystals, our DFT code and VASP agreed within 0.05 eV on a centre and 1 point on a share nine times in ten, but another choice of orbitals often changes a share by 10 to 60% of itself, and typically moves a centre by 0.1 eV, or by 0.3 for an early metal's d and 0.7 for a metal's p."}, "notes": ["Our DFT code projects the states on free atoms' orbitals, made orthogonal by Löwdin's method, and our own script averages over energy, so counts and shares are approximate.", "A shell's centre is the mean energy of the middle 80% of its filled states, over all its element's atoms, and its marks are the means around their 10% and 90% points. Its count includes its share of the bonds, so a formally empty shell has one too.", "Energies are from the Fermi level, and states are counted down to −17 eV. A shell may have gaps between its marks, so its centre is a mean and needn't be a level. Weight in a distant band can pull a mark far out, and the centre too.", "Densities of states are of both spins, and are converged to about 5%, except beside narrow peaks and in dips. Those at the Fermi level are averaged over about 0.1 eV, so beside a steep edge they take in its tail.", "The rest of the states lies in shells that aren't named, such as most elements' outer s, or in no orbital, as between the atoms. Most metals' empty p shells aren't projected on, so their neighbours' counts and shares take in part of that weight.", "These states are calculated without spin–orbit coupling, which would split Te 5p."], "caution": "The crystal's structure or ground state is in some doubt; see the notes after the results.", "values": {"filled_shells": {"Ti 3d": {"electrons_per_atom": 2.8, "centre_eV": -2.36, "lower_mark_eV": -6.4, "upper_mark_eV": -0.5}, "C 2p": {"electrons_per_atom": 3.4, "centre_eV": -3.58, "lower_mark_eV": -5.0, "upper_mark_eV": -2.6}, "Te 5s": {"electrons_per_atom": 1.8, "centre_eV": -11.36, "lower_mark_eV": -12.5, "upper_mark_eV": -8.0}, "Te 5p": {"electrons_per_atom": 4.4, "centre_eV": -2.99, "lower_mark_eV": -5.1, "upper_mark_eV": -1.1}}, "states_at_the_fermi_level_per_eV_per_atom": 0.37, "mean_states_per_eV_per_atom_in_ranges_from_the_fermi_level": {"−1.5 to 0 eV": 0.56, "−0.3 to 0 eV": 0.36, "0 to 0.3 eV": 0.51, "0 to 1.5 eV": 0.7}, "shares_at_the_fermi_level_percent": {"Ti 3d": 75, "Te 5p": 21, "C 2p": 1, "Te 5s": 1, "the rest": 3}, "states_at_the_fermi_level_per_eV_per_atom_of_its_element": {"Ti 3d": 0.64, "C 2p": 0.034, "Te 5s": 0.005, "Te 5p": 0.18}}, "structure": {"cell": {"a": 7.725, "b": 3.451, "c": 11.161, "beta": 92.56}, "sites": [["Ti", "2e", 0.0843, 0.25, 0.4099], ["Ti", "2e", 0.1115, 0.25, 0.7908], ["Ti", "2e", 0.716, 0.25, 0.3895], ["C", "2e", 0.1102, 0.25, 0.6041], ["Te", "2e", 0.1366, 0.25, 0.1489], ["Te", "2e", 0.6234, 0.25, 0.6165], ["Te", "2e", 0.6273, 0.25, 0.1454]], "relaxed_in": "r²SCAN", "starting_structure": "a guess, made by putting other elements into a known structure and scaling its cell"}, "ground_state": {"method": "r²SCAN", "program": "our DFT code", "energy_above_hull_meV_per_atom": 87, "magnetic_order": "none"}, "notes_on_the_results": {"notes": ["Within 1.5 eV of the Fermi level the density of states, per eV and atom and averaged over about 0.1 eV, is highest (1.01) at +1.10 eV. Within 1.5 eV of the Fermi level it is lowest (0.31) at −0.15 eV.", "The remaining notes are on the crystal's structure and ground state.", "The crystal's relaxation moved far from the starting structure."]}, "run_times": {"this_property": ["Our DFT code, r²SCAN single point with density of states (14 atoms, 200 k-points, 1,026-point k-mesh for the density of states): 34 s on 16 vCPUs (AMD EPYC)."]}}